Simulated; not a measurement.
{"formula": "ScV6Sn6", "space_group": "P6/mmm", "property": "magnetic ground state among collinear orders", "method": {"name": "r²SCAN", "program": "dft", "known_error": "On metals of V to Ni other than oxides and halides in our tests, it told rightly whether a magnet has a net moment or is an antiferromagnet in 82 of 96, made strong magnets' net moments 14% too large on average, and gave moments to 13 of 22 that have no magnetic order. Its competing phases and elements may have used any of our builds. Put on one zero, their energies agreed within 0.13 meV per atom in nine of ten, but about one magnetic run in fifty ended in another state."}, "notes": ["The values leave out spin–orbit coupling."], "structure": {"cell": {"a": 5.432, "c": 9.204}, "sites": [["Sc", "1a", 0, 0, 0], ["V", "6i", 0.5, 0, 0.2478], ["Sn", "2c", "1/3", "2/3", 0], ["Sn", "2d", "1/3", "2/3", 0.5], ["Sn", "2e", 0, 0, 0.3199]], "relaxed_in": "r²SCAN", "starting_structure": "a guess, made by putting other elements into another crystal's structure, and relaxing or resizing it with learned potentials"}, "values": {"magnetic_order": "none", "kind_of_order_is_decided_in_this_method": true, "net_moment_μB_per_formula_unit": 0.0}, "ground_state": {"method": "r²SCAN", "program": "dft", "energy_above_hull_meV_per_atom": 0}, "notes_on_the_results": {"notes": ["No lower state came from starting with parallel spins."]}}